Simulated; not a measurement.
{"series": "Defects on a site of Si in orthorhombic Si2N2O, at the charge +1", "what_changes": "the guest", "about": "These values are gathered from the members' own records, and the series may have further members that aren't given here. A pair of members is compared in the methods that have both. The methods disagree on it if two put it in opposite orders, each by more than any stated margin, and it's otherwise too close to tell if one is within that margin. Signs are counted likewise. A percentage is null where the mean size is within the margin. Agreement between methods doesn't show that they're right.", "quantities": [{"quantity": "the relaxation volume with the Fermi level tied to the conduction band's edge, in Å³", "methods_and_checks": ["Plane-wave PAW DFT, from supercells' stresses, with each method on its own lattice. Against measurements, and as a share of their mean size, HSE06 missed the volumes of 12 dopants in Si, Ge, GaAs and diamond by 20% on average, the pressure shifts of 16 levels in Si, Ge, GaAs and InP by 19%, and the traceless dipoles of 6 defects in Si and diamond by 26%, with every clear sign right. Most of those levels' shifts are largely the band's own. No other host was checked, and so no oxide or nitride."], "members": [{"member": "Al on a site of Si", "HSE06": 14.2, "DD-r²SCAN": 14.8, "HSEsol": 13.9}, {"member": "B on a site of Si", "HSE06": -1.5, "DD-r²SCAN": -0.2, "r²SCAN": -0.7}, {"member": "Bi on a site of Si", "HSE06": 18.7, "DD-r²SCAN": 19.1, "r²SCAN": 19.7}, {"member": "P on a site of Si", "HSE06": 1.5, "DD-r²SCAN": 2.2, "r²SCAN": 2.3}, {"member": "Sb on a site of Si", "HSE06": 16.3, "DD-r²SCAN": 16.7, "r²SCAN": 17.0}, {"member": "Sc on a site of Si", "HSE06": 19.3, "DD-r²SCAN": 19.5, "r²SCAN": 22.1}, {"member": "a vacancy of Si", "note": "The search had doubts of its own about this state, such as a rearranged host or a poor fit to a point charge.", "HSE06": -1.5, "DD-r²SCAN": -1.3, "r²SCAN": -1.3}, {"member": "vanadium on a site of Si", "HSE06": 11.8, "DD-r²SCAN": 12.2, "r²SCAN": 13.0}], "agreement": {"margin": 0.7, "all methods": {"on_each_member's_sign": {"agree": 7, "disagree": 0, "too_close_to_tell": 1}, "on_each_pair's_order": {"agree": 26, "disagree": 0, "too_close_to_tell": 2}}, "DD-r²SCAN against HSE06": {"on_each_member's_sign": {"agree": 7, "disagree": 0, "too_close_to_tell": 1}, "on_each_pair's_order": {"agree": 26, "disagree": 0, "too_close_to_tell": 2}, "mean_difference": 0.525, "mean_absolute_difference_as_percent_of_the_mean_size": 5.0, "mean_absolute_difference_in_changes_between_members_as_percent_of_their_mean_size": 3.7}, "r²SCAN against HSE06": {"on_each_member's_sign": {"agree": 6, "disagree": 0, "too_close_to_tell": 1}, "on_each_pair's_order": {"agree": 19, "disagree": 0, "too_close_to_tell": 2}, "mean_difference": 1.07, "mean_absolute_difference_as_percent_of_the_mean_size": 10.6, "mean_absolute_difference_in_changes_between_members_as_percent_of_their_mean_size": 7.7}}}]}